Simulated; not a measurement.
{"material": "Cmcm Sr₂Ta₂O₇(010) on Pnma LaCrO₃(100)", "family": "junctions of semiconductors and insulators", "design": {"substrate": "LaCrO3", "film": "Sr2Ta2O7", "fit": 1}, "method": "One abrupt interface between two stoichiometric slabs in vacuum, at 0 K, with the film strained to the substrate. Indices are on the axes of each space group's standard setting. Each crystal was relaxed beforehand in r²SCAN+rVV10 in VASP. The learned potential PET-MAD ranked its faces and endings, and with D3 chose the arrangement, and but for magnetic metals and some other magnets set the film's thinning and inner displacements and each slab's far face, which DFT holds as they are. r²SCAN+rVV10 in our DFT code (PAW, 480 eV, dipole correction) relaxed up to 6 Å on each side of the interface, and the same atoms of each slab alone, for up to three pairs of endings. The values are those of the pair with the highest work of separation less the cost of its two cuts, which is the potential's less what the bare slabs gain in DFT. Band edges are those of the unstrained bulk crystals in HSE06, plus any spin–orbit shift from r²SCAN in VASP, lined up by the atoms' potentials in each slab's middle, and followed to the interface along any field there.", "check_against_measurements": {"summary": "The valence offsets were compared with published measurements on 103 pairs, whatever face was measured, and the conduction offsets on 40, many of them derived from measured gaps. They were 0.91 and 0.93 eV off (root mean square). Half of the valence offsets were within 0.38 eV, but 19 missed by over 1 eV, and the worst by 3.9 eV. Sorted afterwards, those with a face that is said to be made neutral by a partly filled plane, or with a warning of a field, did no better than predicting no change, and those with a gap of over 6 eV were about 1.2 eV off. The work and the dipole are unchecked. About a fifth of the library was added after this comparison: most of its magnets, ordered alloys and semimetals, every crystal of over 24 atoms, and those with Pr, Nd or a noble gas.", "properties": {"valence offset": {"bar": "missed, with a mean error in a change of 0.92 eV, against a bar of 0.35 and 1.76 for predicting no change", "least_change_taken_as_resolved": "0.95 eV"}, "conduction offset": {"bar": "missed, with a mean error in a change of 0.70 eV, against a bar of 0.35 and 1.42 for predicting no change", "least_change_taken_as_resolved": "0.95 eV"}}}, "known_limit": "Our DFT code often warns that a k-mesh, which is shifted off Γ, lacks the crystal's symmetry. For 107 bulk crystals with that warning, the HSE06 gaps were within 0.1 eV of VASP's. Its effect on the slabs is untested.", "warnings": ["HSE06 can miss a magnet's gap by over 1 eV. It makes those of iron(III)'s and chromium(III)'s oxides too wide, and those of manganese(II)'s compounds too narrow.", "Nothing tests how far the two crystals would react in time, or whether this interface could be grown. Other faces, endings or oxygen contents can give very different values."], "caution": "Some of these results are doubtful; see the notes after them.", "substrate": {"formula": "LaCrO3", "space_group": "Pnma", "lattice_lengths_A": [5.47, 7.74, 5.513], "face": "(100)", "cells_in_the_ending": 1, "outer_planes_before_relaxing": "O₂, La₂Cr₂O₂ at 1.2 Å, O₄ at 2.6 Å (the cut goes through a plane of O₄, and leaves it partly filled, with O₂)", "on_the_relaxed_bare_face": "each element's outermost atom lies at a depth of 0.0 Å for O, 0.9 Å for La and 1.0 Å for Cr", "space_group_note": "The group is that without the spins. The cell was relaxed in a magnetic order of lower symmetry.", "hse06_gap_eV": 4.41, "r2scan_rvv10_gap_without_spin_orbit_coupling_eV": 2.45, "spin_orbit_coupling_included": false, "bare_ionisation_energy_eV": 6.35, "bare_electron_affinity_eV": 1.94}, "film": {"formula": "Sr2Ta2O7", "space_group": "Cmcm", "lattice_lengths_A": [3.955, 27.185, 5.689], "face": "(010)", "cells_in_the_ending": 1, "outer_planes_before_relaxing": "SrO₂, TaO at 1.6 Å", "on_the_relaxed_bare_face": "each element's outermost atom lies at a depth of 0.0 Å for Sr, 0.1 Å for O and 1.4 Å for Ta", "note": "The lattice lengths are the unstrained crystal's, and the bare levels the strained film's.", "hse06_gap_eV": 4.36, "r2scan_rvv10_gap_without_spin_orbit_coupling_eV": 3.43, "spin_orbit_coupling_included": true, "bare_ionisation_energy_eV": 6.56, "bare_electron_affinity_eV": 2.21}, "fit": "2 cells of Sr₂Ta₂O₇(010) on 1 of LaCrO₃(100), with [001] along [001], in 42.7 Å² and 158 atoms; the film is strained by −2.1% and −3.1% in the plane and +2.3% along its normal", "values": {"valence_offset_eV": -1.78, "conduction_offset_eV": -1.83, "work_of_separation_J_per_m2": 1.16, "shortest_distance_across_A": 2.37, "interface_dipole_eV": -1.57, "alignment": "staggered (type II), with the lower conduction edge in Sr₂Ta₂O₇ and the higher valence edge in LaCrO₃"}, "standard_errors": {}, "definitions": {"valence_offset_eV": "The film's valence edge less the substrate's.", "conduction_offset_eV": "The film's conduction edge less the substrate's.", "work_of_separation_J_per_m2": "The energy to part the interface into two relaxed slabs, with the film still strained.", "shortest_distance_across_A": "The shortest distance between an atom of the substrate and one of the film.", "interface_dipole_eV": "How far joining raises the film's levels against the substrate's, from where a common vacuum level puts them."}, "search": ["the learned potential PET-MAD, with D3's dispersion, relaxed 30 placings of 2 pairs of endings, and has a work of separation of 1.25 J/m² for this one", "LaCrO₃ ends, before relaxing and in one cell of its face, in O₂, La₂Cr₂O₂ at 1.2 Å, O₄ at 2.6 Å (the cut goes through a plane of O₄, and leaves it partly filled, with O₂)", "Sr₂Ta₂O₇ ends, before relaxing and in one cell of its face, in SrO₂, TaO at 1.6 Å", "the potential has no spin, and was given Ga in place of Cr"], "other_endings": ["in the same DFT with LaCrO₃ ending in O₂, La₂Cr₂O₂ at 1.5 Å, O₄ at 2.9 Å (the cut goes through a plane of O₄, and leaves it partly filled, with O₂), which ranks 0.24 J/m² behind: valence offset −1.46 eV, conduction offset −1.51 eV, dipole −1.35 eV and work of separation 0.94 J/m², with a bare ionisation energy of 6.46 eV for LaCrO₃ and Sr–O nearest across (its joined cell's furthest atom, of O, moved 0.66 Å)"], "bonding": "shortest distance across 2.37 Å (Sr–O, the film's atom first); contacts within 1.17 times their covalent radii and 0.7 Å of both atoms' shortest: Sr–O 4.7 per nm² at 2.37 Å, O–La 4.7 per nm² at 2.56–2.72 Å", "magnetism": ["bulk LaCrO₃ is antiferromagnetic, with 2.7 µB on Cr, which came lowest from 4 collinear starts in VASP's r²SCAN before it was relaxed, by 28 meV for each magnetic atom; longer and non-collinear orders weren't tried, and the real crystal's may differ", "in our DFT code's spheres, which differ from VASP's, its magnetic atoms nearest the interface have 2.2 µB on Cr, against 2.2 µB on Cr at the bare face; inside the slab they have 2.3 µB on Cr", "LaCrO₃'s cells are counted as magnetic ones, and its slab's moments needn't cancel", "LaCrO₃'s edges leave out spin–orbit coupling", "with spins started as in the bulk, the joined cell has 0.0 µB, and its parts 0.0"], "moments_of_the_structures_atoms_bohr_magnetons": [-0.04, 0.04, -0.0, 0.0, 2.24, -2.24, 0.0, -0.0, -0.01, 0.0, 0.0, -0.0, 0.0, 0.0, -2.3, 2.3, -0.0, 0.0, 0.0, -0.0, -0.01, 0.01, -0.0, -0.0, 2.32, -2.32, 0.0, -0.0, -0.0, 0.0, 0.0, -0.0, 0.0, 0.0, -2.32, 2.32, -0.0, -0.0, 0.0, -0.0, -0.0, 0.0, -0.0, 0.0, 2.31, -2.31, -0.0, -0.0, -0.0, 0.0, 0.0, -0.0, -0.0, -0.0, -2.3, 2.3, -0.0, -0.0, -0.0, 0.0, -0.0, 0.0, 0.0, -0.0, 2.21, -2.21, -0.0, 0.0, -0.03, 0.03, -0.0, -0.0, 0.0, -0.0, 0.0, -0.0, 0.0, 0.0, -0.0, 0.0, 0.0, 0.0, 0.0, -0.0, -0.0, 0.0, -0.0, 0.0, -0.0, 0.0, -0.0, -0.0, -0.0, 0.0, 0.0, -0.0, 0.0, 0.0, 0.0, -0.0, -0.0, 0.0, 0.0, 0.0, -0.0, 0.0, 0.0, 0.0, 0.0, 0.0, 0.0, -0.0, 0.0, -0.0, -0.0, 0.0, -0.0, 0.0, 0.0, 0.0, 0.0, -0.0, -0.0, 0.0, 0.0, 0.0, 0.0, -0.0, 0.0, -0.0, 0.0, 0.0, -0.0, 0.0, 0.0, -0.0, 0.0, 0.0, 0.0, -0.0, 0.0, 0.0, 0.0, -0.0, -0.0, 0.0, 0.0, 0.0, 0.0, -0.0, 0.0, 0.0, 0.0, -0.0, 0.0, 0.0, 0.0, 0.0], "structure": {"cell_A": [[5.513, 0.0, 0.0], [0.0, 7.74, 0.0], [0.0, 0.0, 60.48]], "symbols": "O O La O Cr Cr O La O O O O La O Cr Cr O La O O O O La O Cr Cr O La O O O O La O Cr Cr O La O O O O La O Cr Cr O La O O O O La O Cr Cr O La O O O O La O Cr Cr O La O O Sr O O Ta O O O Ta Sr O O O O Sr Ta O O O Ta O O Sr Sr O O Ta O O O Ta Sr O O O O Sr Ta O O O Ta O O Sr Sr O O Ta O O O Ta Sr O O O O Sr Ta O O O Ta O O Sr Sr O O Ta O O O Ta Sr O O O O Sr Ta O O O Ta O O Sr", "substrate_atoms": 70, "positions_from_the_learned_potential_A": [[3.78, 0.08, 7.48], [3.78, 3.79, 7.47], [2.92, 5.81, 8.33], [0.41, 1.94, 8.31], [5.37, 3.8, 8.51], [5.37, 0.08, 8.51], [5.37, 5.8, 8.5], [2.81, 1.94, 8.54], [1.53, 7.53, 9.59], [1.53, 4.08, 9.59], [4.35, 0.26, 10.11], [4.34, 3.6, 10.11], [0.09, 5.8, 11.04], [2.4, 1.93, 11.19], [2.76, 3.86, 11.2], [2.76, 0.01, 11.2], [3.11, 5.8, 11.18], [0.0, 1.93, 11.39], [1.26, 7.45, 12.45], [1.26, 4.16, 12.45], [4.0, 0.29, 12.74], [4.0, 3.58, 12.74], [2.73, 5.8, 13.86], [0.38, 1.94, 13.93], [0.0, 3.87, 13.97], [0.0, 0.0, 13.97], [5.13, 5.8, 14.01], [2.78, 1.94, 14.08], [1.51, 7.45, 15.21], [1.51, 4.16, 15.21], [4.27, 0.29, 15.47], [4.27, 3.58, 15.47], [0.03, 5.8, 16.6], [2.37, 1.94, 16.66], [2.76, 3.87, 16.71], [2.76, 0.0, 16.71], [3.14, 5.8, 16.75], [5.49, 1.94, 16.82], [1.25, 7.45, 17.94], [1.25, 4.16, 17.94], [4.0, 0.29, 18.21], [4.0, 3.58, 18.21], [2.73, 5.8, 19.33], [0.38, 1.94, 19.4], [0.0, 3.87, 19.44], [0.0, 0.0, 19.44], [5.13, 5.8, 19.48], [2.78, 1.94, 19.55], [1.55, 7.48, 20.62], [1.55, 4.13, 20.63], [4.28, 0.26, 20.98], [4.28, 3.61, 20.98], [0.0, 5.8, 22.02], [2.43, 1.93, 22.16], [2.76, 3.88, 22.2], [2.76, 7.73, 22.2], [3.11, 5.81, 22.21], [5.46, 1.94, 22.33], [1.16, 7.5, 23.26], [1.16, 4.11, 23.27], [3.91, 0.22, 23.86], [3.91, 3.65, 23.85], [2.71, 5.81, 24.95], [0.18, 1.94, 24.81], [0.09, 3.93, 24.82], [0.09, 7.68, 24.82], [5.11, 5.81, 24.93], [2.62, 1.94, 25.14], [1.6, 7.65, 25.94], [1.6, 3.96, 25.95], [4.17, 5.81, 52.46], [2.82, 0.0, 53.0], [0.0, 0.0, 53.01], [1.41, 0.0, 51.86], [1.41, 5.81, 51.47], [2.74, 0.0, 50.11], [0.06, 0.0, 50.12], [4.16, 0.0, 48.86], [1.41, 5.81, 48.84], [4.16, 5.81, 48.62], [2.78, 0.01, 47.35], [0.03, 0.0, 47.35], [1.41, 1.94, 46.07], [4.16, 1.94, 45.87], [1.41, 0.0, 45.83], [2.84, 0.02, 44.6], [5.49, 7.73, 44.59], [4.16, 1.94, 43.23], [4.16, 0.0, 42.92], [2.84, 7.73, 41.61], [5.49, 0.02, 41.62], [1.41, 1.94, 41.35], [4.16, 0.01, 39.43], [2.73, 5.82, 39.17], [0.08, 5.8, 39.18], [1.4, 5.81, 37.87], [1.41, 0.01, 37.56], [2.73, 1.92, 36.2], [0.08, 1.95, 36.2], [4.16, 5.81, 34.97], [1.41, 0.0, 34.92], [4.16, 0.0, 34.72], [2.78, 5.81, 33.45], [0.03, 5.81, 33.44], [1.43, 0.01, 32.14], [4.16, 0.0, 32.0], [1.41, 5.81, 31.93], [2.68, 5.8, 30.53], [5.37, 5.81, 30.84], [4.18, 0.01, 29.34], [4.33, 5.81, 28.98], [3.12, 1.94, 27.58], [0.35, 1.94, 28.03], [1.71, 7.73, 28.32], [4.17, 1.94, 52.46], [2.82, 3.87, 53.0], [0.0, 3.87, 53.01], [1.41, 3.87, 51.86], [1.41, 1.94, 51.47], [2.74, 3.87, 50.11], [0.06, 3.87, 50.12], [4.16, 3.87, 48.86], [1.41, 1.94, 48.84], [4.16, 1.94, 48.62], [2.78, 3.88, 47.35], [0.03, 3.87, 47.35], [1.41, 5.81, 46.07], [4.16, 5.81, 45.87], [1.41, 3.87, 45.83], [2.84, 3.89, 44.6], [5.49, 3.86, 44.59], [4.16, 5.81, 43.23], [4.16, 3.87, 42.92], [2.84, 3.86, 41.61], [5.49, 3.89, 41.62], [1.41, 5.81, 41.35], [4.16, 3.88, 39.43], [2.73, 1.95, 39.17], [0.08, 1.93, 39.18], [1.4, 1.94, 37.87], [1.41, 3.88, 37.56], [2.73, 5.79, 36.2], [0.08, 5.82, 36.2], [4.16, 1.94, 34.97], [1.41, 3.87, 34.92], [4.16, 3.87, 34.72], [2.78, 1.94, 33.45], [0.03, 1.94, 33.44], [1.43, 3.87, 32.14], [4.16, 3.88, 32.0], [1.41, 1.94, 31.93], [2.69, 1.94, 30.54], [5.38, 1.94, 30.82], [4.2, 3.87, 29.34], [4.34, 1.94, 28.98], [3.14, 5.81, 27.58], [0.35, 5.81, 28.07], [1.7, 3.89, 28.32]], "relaxed_positions_A": [[3.78, 0.08, 7.48], [3.78, 3.79, 7.47], [2.92, 5.81, 8.33], [0.41, 1.94, 8.31], [5.37, 3.8, 8.51], [5.37, 0.08, 8.51], [5.37, 5.8, 8.5], [2.81, 1.94, 8.54], [1.53, 7.53, 9.59], [1.53, 4.08, 9.59], [4.35, 0.26, 10.11], [4.34, 3.6, 10.11], [0.09, 5.8, 11.04], [2.4, 1.93, 11.19], [2.76, 3.86, 11.2], [2.76, 0.01, 11.2], [3.11, 5.8, 11.18], [0.0, 1.93, 11.39], [1.26, 7.45, 12.45], [1.26, 4.16, 12.45], [4.0, 0.29, 12.74], [4.0, 3.58, 12.74], [2.73, 5.8, 13.86], [0.38, 1.94, 13.93], [0.0, 3.87, 13.97], [0.0, 0.0, 13.97], [5.13, 5.8, 14.01], [2.78, 1.94, 14.08], [1.51, 7.45, 15.21], [1.51, 4.16, 15.21], [4.27, 0.29, 15.47], [4.27, 3.58, 15.47], [0.03, 5.8, 16.6], [2.37, 1.94, 16.66], [2.76, 3.87, 16.71], [2.76, 0.0, 16.71], [3.14, 5.8, 16.75], [5.49, 1.94, 16.82], [1.25, 7.45, 17.94], [1.25, 4.16, 17.94], [4.0, 0.29, 18.21], [4.0, 3.58, 18.21], [2.73, 5.8, 19.33], [0.38, 1.94, 19.4], [0.0, 3.87, 19.44], [0.0, 0.0, 19.44], [5.13, 5.8, 19.48], [2.78, 1.94, 19.55], [1.53, 7.48, 20.64], [1.53, 4.13, 20.64], [4.27, 0.25, 20.97], [4.27, 3.62, 20.97], [-0.04, 5.81, 22.03], [2.4, 1.94, 22.16], [2.74, 3.87, 22.19], [2.74, 7.74, 22.19], [3.06, 5.81, 22.22], [5.45, 1.94, 22.29], [1.12, 7.52, 23.27], [1.12, 4.09, 23.28], [3.92, 0.21, 23.78], [3.92, 3.67, 23.78], [2.74, 5.81, 24.88], [0.2, 1.94, 24.8], [0.1, 3.91, 24.82], [0.1, 7.71, 24.82], [5.21, 5.81, 24.9], [2.64, 1.94, 25.04], [1.68, 7.66, 25.89], [1.68, 3.96, 25.89], [4.2, 5.81, 52.47], [2.85, -0.0, 53.01], [0.03, -0.0, 53.02], [1.44, -0.0, 51.87], [1.44, 5.81, 51.48], [2.77, 0.0, 50.12], [0.09, 0.0, 50.13], [4.19, 0.0, 48.87], [1.44, 5.81, 48.85], [4.19, 5.81, 48.63], [2.81, 0.01, 47.36], [0.06, 0.0, 47.36], [1.43, 1.94, 46.08], [4.19, 1.94, 45.88], [1.43, 0.0, 45.84], [2.87, 0.02, 44.61], [5.52, 7.73, 44.6], [4.19, 1.94, 43.24], [4.19, 0.0, 42.93], [2.87, 7.73, 41.62], [5.51, 0.01, 41.63], [1.43, 1.94, 41.36], [4.19, 0.0, 39.44], [2.76, 5.82, 39.19], [0.11, 5.8, 39.19], [1.43, 5.81, 37.88], [1.43, 0.0, 37.57], [2.76, 1.92, 36.21], [0.11, 1.95, 36.21], [4.19, 5.81, 34.98], [1.43, 0.0, 34.93], [4.19, 0.0, 34.73], [2.81, 5.81, 33.46], [0.06, 5.81, 33.45], [1.47, 0.0, 32.16], [4.18, 0.0, 31.99], [1.44, 5.81, 31.93], [2.72, 5.8, 30.55], [5.4, 5.81, 30.85], [4.21, 0.01, 29.35], [4.36, 5.81, 28.98], [3.2, 1.94, 27.54], [0.41, 1.94, 28.06], [1.77, 7.73, 28.25], [4.2, 1.94, 52.47], [2.85, 3.87, 53.01], [0.03, 3.87, 53.02], [1.44, 3.87, 51.87], [1.44, 1.94, 51.48], [2.77, 3.87, 50.12], [0.09, 3.87, 50.13], [4.19, 3.87, 48.87], [1.44, 1.94, 48.85], [4.19, 1.94, 48.63], [2.81, 3.88, 47.36], [0.06, 3.87, 47.36], [1.43, 5.81, 46.08], [4.19, 5.81, 45.88], [1.43, 3.87, 45.84], [2.87, 3.89, 44.61], [5.52, 3.86, 44.6], [4.19, 5.81, 43.24], [4.19, 3.87, 42.93], [2.87, 3.86, 41.62], [5.51, 3.88, 41.63], [1.43, 5.81, 41.36], [4.19, 3.87, 39.44], [2.76, 1.95, 39.19], [0.11, 1.93, 39.19], [1.43, 1.94, 37.88], [1.43, 3.87, 37.57], [2.76, 5.79, 36.21], [0.11, 5.82, 36.21], [4.19, 1.94, 34.98], [1.43, 3.87, 34.93], [4.19, 3.87, 34.73], [2.81, 1.94, 33.46], [0.06, 1.94, 33.45], [1.47, 3.87, 32.16], [4.18, 3.87, 31.99], [1.44, 1.94, 31.93], [2.73, 1.94, 30.55], [5.41, 1.94, 30.83], [4.21, 3.87, 29.35], [4.38, 1.94, 28.98], [3.21, 5.81, 27.55], [0.41, 5.81, 28.1], [1.76, 3.89, 28.25]], "largest_force_eV_per_A": 0.027}, "notes_on_the_results": {"warnings": ["LaCrO₃'s bare levels, and so the dipole, are those of its partly filled plane, and may be far from a real surface's. So may the line-up, where the crystals hardly bond.", "In the slab of Sr₂Ta₂O₇, the elements' potentials have shifted from the bulk's by amounts that differ by 0.27 eV, and their mean places its edges."]}, "run_times": ["structure search with the learned potential PET-MAD and D3 (158 atoms): 387 s on 16 vCPUs (AMD EPYC).", "r²SCAN+rVV10 potentials and edges of a bulk crystal in our DFT code, 2 runs (20 to 22 atoms): 7 to 41 s each on 16 vCPUs (AMD EPYC, Intel Xeon).", "HSE06 band edges of a bulk crystal in our DFT code (20 atoms): 23 s on 16 vCPUs (AMD EPYC).", "HSE06 band edges of a bulk crystal in our DFT code (22 atoms): 16 s on 60 vCPUs (Intel Xeon).", "r²SCAN+rVV10 relaxation of a slab in our DFT code, 5 runs (70 to 158 atoms): 100 to 2,325 s each on 16 vCPUs (AMD EPYC, Intel Xeon).", "r²SCAN+rVV10 single point of a slab in our DFT code, 2 runs (158 atoms): 349 to 411 s each on 60 vCPUs (Intel Xeon).", "r²SCAN+rVV10 single point of a slab in our DFT code, 3 runs (70 to 88 atoms): 81 to 135 s each on 16 vCPUs (AMD EPYC, Intel Xeon)."]}